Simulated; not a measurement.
{"film": "amorphous InGaZnO₄", "defect": "one F in place of an O", "method": "Plane-wave PAW DFT in our DFT code, at the one k-point (¼, ¼, ¼) and at the film's own fixed lattice. r²SCAN found the structures, with the middle of a smooth cutoff at 330 eV in the searches and then at 540 eV. HSE06, DD-PBE0 and HISS are single points at those structures, at 510 eV. DD-PBE0 has 1/ε∞ = 0.276 of exact exchange, by the film's calculated ε∞, and HISS is a double range-separated hybrid. An even number of electrons was relaxed without spin, and then tested for a lower magnetic state in r²SCAN, but not in the hybrids. \"HSE06, relaxed\" is no single point, but has each structure converged again in HSE06. At each charge DFT relaxed starting structures about the site. Where a first round of those gave a form of the wanted sort, with an even number of electrons, a learned potential proposed more. The lowest form of that sort was taken, which needn't be the lowest in the cell. Where hops were searched, it then settled, step by step, into any lower minimum that it reaches with its charge kept, either over less than 0.2 eV or, if that minimum is no hop away, by a way no higher than its lowest hop. The film wasn't annealed about it. At +1 it's the ion F⁻ at the chosen O's site, or within 2.5 Å of it. At −1, r²SCAN searched for a form that traps two further electrons on metals, of which one lies within 4.2 Å of that site or of the ion. Where there is none, or the level (+1/−1) lies over the conduction edge, it's a shallow donor as far as this search shows, and any such trap is at most metastable. Its starts had the ion at or beside its site, so that form and level are for an ion that has had no time to diffuse away. Parting into a neutral vacancy and a distant ion is often lower, and is estimated apart, where both were calculated. That adds the vacancy's formation energy to that of the added ion that is its cell's lowest in r²SCAN, with no interaction or barrier. Charge 0 wasn't searched, since all three traps of one electron that we tested gave it to the band in a larger cell. A hop moves the defect by over 1.5 Å, or changes which anions are bonded to each other. It keeps its charge all the way, and in r²SCAN has a barrier back of at least 0.15 eV. Ways on which the charge leaves for a band weren't aimed at, and don't count. A move of under 2.5 Å counts only if the ion both loses a metal and gains one. Changing places with an O was hardly searched. A hop may only cross the void that it's in, and leaving that can take several times as much, so the lowest doesn't show how mobile it is. Its hops were aimed at places between the film's atoms. Most leave its own site vacant, though an O may move in. Those by way of a second vacancy, which may be far lower, weren't searched. A hop's barrier is r²SCAN's highest saddle over the start, with no zero-point energy or correction for images. Where it has several, those within 0.1 eV of that one were tested too, and some lower ones, as where its prefactor is large. Its rate adds the waiting time over any of them that lengthens the wait by a quarter or more in some method. An untested one may still be the slowest. A rate is along that one way, and counts no time in any minimum but the start. A hop's end may fall further. A single hop may be undone, so these aren't the activation energies of diffusion. Rates are from harmonic transition-state theory with quantum modes and no thermal expansion, times Skodje and Truhlar's tunnelling factor for a parabolic barrier. A prefactor is one saddle's rate divided by exp(−barrier/kT), so it includes the zero-point energy, which the barrier leaves out. Every method's rate has r²SCAN's prefactor, in which any other mode within 15 cm⁻¹ of zero counts as 15. A hop is a site's lowest of its sort in r²SCAN, even where the defect would sooner ionise. A site has no value where none of that sort was converged, and may have none where its search suggests a lower one, so those that have one needn't be typical. Nor has it one in a method in which the hop is shallow, with a filled level at its start or a counted saddle over the conduction edge or within 0.3 eV of it. Of a site's hops that end with the same sort of bonds among anions, only the lowest counts, and none does where a lower way was left unjoined. Two sites that lead to one form and hop count once. Each quantity is over the sites that have it in all the methods shown, if there are at least four, and a method that lacks over a fifth of its sites isn't shown. Any groups are by the metals about the defect's anion at the start.", "film's_making": "The film is modelled by 8 cubic, periodic and stoichiometric cells of 168 atoms, with no surface and no hydrogen of their own. A learned potential cooled each from a melt, at 10 K/ps from 1,900 to 700 K, at no pressure. r²SCAN relaxed the cells to zero pressure, though a cube keeps a shear stress of about 1 GPa, and aged them: it put a vacancy (neutral, and +2) or a proton at each O, or a hydride beside each metal atom, relaxed, undid that and relaxed again, and kept any form that was over 0.04 eV lower with no O–O or metal–metal bond. A wider search can still find lower ones. A sputtered or ALD film isn't made so, and its structure may differ.", "known_errors": {"hops": "At 14 sites of seven such defects in two compositions, r²SCAN's search was repeated with about twice the starts and paths. Two, of F and Cl in an O's place, found lower starts and hadn't ended. Of the others' 14 lowest barriers, eight stayed within 0.05 eV, and six fell, by 3 to 23%, so a lower hop is often missed. Converged again in cells four times as large, in r²SCAN at the lower cutoff, 13 barriers moved by 0.06 eV (root mean square; 4% of their mean), and one of them by about 20%. Another, which moves 26 atoms, didn't converge there. At the same structures, 94 r²SCAN barriers, none of them O₂'s, differed in VASP by 0.05 eV (root mean square; 4% of their mean), and the oxide ion's by 9%. Against the RPA at the same structures, 131 barriers of F, Cl, N₂ and the oxide ion differed by 8% in r²SCAN, 4% in HSE06, 5% in DD-PBE0 and 14% in HISS (root mean squares, over their mean of 1.3 eV). These defects' prefactors weren't tested, and nor was the harmonic approximation."}, "lab_check": {"hops": "We know of no measured barrier or rate that is surely this defect's, so these values are unchecked."}, "density_g/cm³": 5.84, "sites": "32 in 8 cells, each an O that was chosen at random, apart from its cell's others", "of_which_are_in_a_lower_form_of_their_cell,_to_which_the_defect_led,_and_needn't_be_typical": 1, "sites_at_which_a_hop_was_found,_by_charge": {"+1": 32}, "the barrier of the lowest hop found at charge +1 (F moves to another place), in eV": {"sites": 26, "mean": {"r²SCAN": 1.76, "HSE06": 1.8, "DD-PBE0": 1.81, "HISS": 1.89, "HSE06, relaxed": 1.79}, "standard_deviation": {"r²SCAN": 0.5, "HSE06": 0.5, "DD-PBE0": 0.51, "HISS": 0.57, "HSE06, relaxed": 0.5}, "least": {"r²SCAN": 0.62, "HSE06": 0.68, "DD-PBE0": 0.69, "HISS": 0.8, "HSE06, relaxed": 0.67}, "most": {"r²SCAN": 2.78, "HSE06": 2.87, "DD-PBE0": 2.92, "HISS": 3.17, "HSE06, relaxed": 2.86}, "HSE06's_mean_by_the_metals": {"GaZn": "1.23 at 4 sites", "In2Ga": "1.90 at 3 sites", "In3Zn": "2.08 at 3 sites", "InGaZn": "1.90 at 11 sites"}}, "log10 of the rate per second of the lowest hop found at charge +1 (F moves to another place), at 100 °C": {"sites": 25, "mean": {"r²SCAN": -10.2, "HSE06": -10.7, "DD-PBE0": -10.9, "HISS": -12.0, "HSE06, relaxed": -10.6}, "standard_deviation": {"r²SCAN": 6.8, "HSE06": 6.8, "DD-PBE0": 6.9, "HISS": 7.6, "HSE06, relaxed": 6.8}}, "log10 of the rate per second of the lowest hop found at charge +1 (F moves to another place), at 250 °C": {"sites": 25, "mean": {"r²SCAN": -3.5, "HSE06": -3.8, "DD-PBE0": -3.9, "HISS": -4.7, "HSE06, relaxed": -3.7}, "standard_deviation": {"r²SCAN": 4.9, "HSE06": 4.9, "DD-PBE0": 4.9, "HISS": 5.4, "HSE06, relaxed": 4.8}}, "log10 of the rate per second of the lowest hop found at charge +1 (F moves to another place), at 400 °C": {"sites": 25, "mean": {"r²SCAN": 0.3, "HSE06": 0.1, "DD-PBE0": -0.1, "HISS": -0.7, "HSE06, relaxed": 0.1}, "standard_deviation": {"r²SCAN": 3.8, "HSE06": 3.8, "DD-PBE0": 3.8, "HISS": 4.2, "HSE06, relaxed": 3.8}}}